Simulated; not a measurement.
{"material": "amorphous Sr₃₇Al₂₁Si₂₁Ta₂₁ oxide", "family": "silicate, aluminate and oxynitride glasses", "design": {"Al": 21, "Mg": 0, "Sr": 37, "La": 0, "Y": 0, "Sc": 0, "Ta": 21, "Ti": 0, "nitrogen": 0}, "nominal_atomic_percent": {"Sr": 14.07, "Al": 7.99, "Si": 7.99, "Ta": 7.99, "O": 61.98}, "method": "One small cell of this glass, which a learned potential quenched from the melt. r²SCAN in the DFT code relaxed the atoms without spin, in a cell whose volume the potential had set, and HSE06 was run on the result. A gap lies between a cell's highest filled and lowest empty levels at Γ, so tail and defect states count. The formation energy is from the elements' crystals and O₂ and N₂ molecules, with no correction. The quench is many orders of magnitude faster than any real melt's, and the glass has no hydrogen or pores, so a deposited film may be denser or lighter. This composition may crystallise or unmix when it is really melted.", "check_against_measurements": "None of these values has been checked against measurements.", "atoms_in_the_cell": {"Al": 7, "O": 52, "Si": 6, "Sr": 12, "Ta": 7}, "shows_crystalline_order": false, "formation_energy_ev_per_atom": -3.181, "r2scan_gap_ev": 3.849, "hse06_gap_ev": 4.927, "relaxation": {"converged": true, "steps": 11, "energy_change_ev": -0.17, "largest_force_left_ev_per_angstrom": 0.029}, "structure_from_the_learned_potential": {"cubic_cell_side_angstrom": 10.761, "positions_angstrom": {"Al": [[2.161, 10.717, 1.57], [4.091, 8.078, 6.014], [2.1, 7.589, 8.389], [6.603, 6.51, 6.162], [2.293, 10.492, 9.23], [6.516, 5.217, 9.278], [2.188, 2.828, 3.242]], "O": [[5.112, 0.705, 6.151], [3.802, 3.274, 3.882], [5.316, 8.891, 7.013], [3.223, 9.311, 1.88], [7.675, 10.605, 7.166], [4.912, 6.585, 5.645], [8.219, 9.814, 1.049], [0.6, 9.826, 1.604], [9.465, 6.62, 3.309], [6.287, 2.195, 4.168], [1.802, 3.621, 1.719], [1.065, 2.997, 4.555], [5.42, 7.993, 2.465], [0.299, 0.64, 3.593], [3.3, 6.389, 8.906], [6.979, 6.094, 7.825], [3.941, 0.181, 8.64], [2.81, 1.189, 2.751], [2.785, 4.079, 7.479], [6.257, 6.294, 10.59], [5.363, 2.433, 1.497], [10.205, 1.139, 6.085], [9.967, 9.192, 6.556], [6.413, 9.75, 9.657], [9.055, 9.983, 9.344], [5.224, 10.589, 3.084], [0.534, 6.777, 8.541], [6.992, 5.03, 5.263], [8.994, 9.26, 3.558], [7.376, 5.103, 2.73], [3.221, 5.92, 1.547], [7.48, 3.73, 9.724], [6.282, 1.851, 8.279], [2.55, 8.195, 6.825], [3.762, 8.897, 4.46], [9.077, 1.874, 8.481], [8.621, 1.165, 3.459], [9.789, 1.361, 1.07], [2.317, 0.699, 10.737], [0.992, 5.776, 0.325], [7.679, 7.836, 5.593], [9.582, 3.682, 3.116], [2.343, 8.805, 9.607], [9.39, 6.6, 10.315], [7.48, 1.212, 10.43], [2.868, 4.119, 10.182], [9.204, 3.525, 5.529], [0.78, 0.21, 8.325], [0.664, 8.204, 4.457], [9.688, 6.125, 5.714], [10.605, 4.367, 9.181], [5.024, 4.329, 8.785]], "Si": [[10.693, 5.838, 9.794], [7.786, 10.34, 10.329], [4.432, 9.142, 2.993], [7.628, 2.236, 9.12], [2.29, 4.859, 0.796], [3.461, 4.795, 8.731]], "Sr": [[4.468, 2.103, 10.096], [5.047, 5.624, 3.279], [0.425, 4.437, 6.796], [4.504, 7.876, 10.684], [8.718, 7.707, 8.22], [7.822, 2.928, 1.591], [5.269, 3.264, 6.263], [7.842, 7.18, 1.394], [0.381, 2.241, 10.104], [1.159, 7.526, 2.194], [7.1, 10.402, 4.741], [1.541, 10.128, 5.518]], "Ta": [[10.042, 2.19, 4.403], [9.627, 7.922, 4.879], [9.627, 0.108, 7.586], [8.644, 5.015, 4.206], [9.74, 10.7, 2.26], [5.642, 10.626, 7.695], [4.866, 1.775, 3.123]]}}, "structure_relaxed_by_dft": {"cubic_cell_side_angstrom": 10.761, "positions_angstrom": {"Al": [[2.182, 10.724, 1.557], [4.08, 8.048, 6.033], [2.096, 7.569, 8.401], [6.599, 6.509, 6.163], [2.288, 10.47, 9.208], [6.493, 5.202, 9.282], [2.2, 2.824, 3.24]], "O": [[5.118, 0.667, 6.136], [3.817, 3.269, 3.874], [5.277, 8.865, 7.077], [3.233, 9.312, 1.899], [7.664, 10.551, 7.182], [4.899, 6.561, 5.651], [8.253, 9.847, 1.06], [0.621, 9.852, 1.604], [9.394, 6.65, 3.301], [6.276, 2.192, 4.206], [1.788, 3.674, 1.763], [1.058, 2.979, 4.547], [5.436, 7.991, 2.481], [0.296, 0.644, 3.599], [3.318, 6.381, 8.908], [6.956, 6.07, 7.824], [3.939, 0.177, 8.623], [2.824, 1.211, 2.699], [2.725, 4.05, 7.539], [6.263, 6.266, 10.608], [5.425, 2.444, 1.523], [10.062, 1.084, 6.016], [9.951, 9.169, 6.568], [6.468, 9.716, 9.681], [9.09, 10.034, 9.347], [5.234, 10.597, 3.071], [0.538, 6.736, 8.537], [6.983, 5.042, 5.23], [9.043, 9.272, 3.562], [7.401, 5.08, 2.698], [3.223, 5.955, 1.573], [7.469, 3.72, 9.702], [6.273, 1.836, 8.269], [2.533, 8.187, 6.831], [3.796, 8.905, 4.482], [9.055, 1.868, 8.43], [8.634, 1.197, 3.391], [9.865, 1.385, 1.062], [2.322, 0.693, 10.71], [1.0, 5.811, 0.337], [7.671, 7.835, 5.606], [9.606, 3.698, 3.106], [2.336, 8.793, 9.614], [9.386, 6.632, 10.342], [7.513, 1.227, 10.421], [2.869, 4.13, 10.226], [9.181, 3.516, 5.528], [0.801, 0.21, 8.26], [0.66, 8.16, 4.456], [9.681, 6.107, 5.66], [10.558, 4.368, 9.241], [4.998, 4.309, 8.782]], "Si": [[10.684, 5.856, 9.817], [7.814, 10.354, 10.336], [4.448, 9.144, 3.006], [7.62, 2.231, 9.097], [2.286, 4.891, 0.824], [3.437, 4.782, 8.757]], "Sr": [[4.483, 2.1, 10.121], [5.086, 5.604, 3.272], [0.373, 4.497, 6.842], [4.519, 7.859, 10.693], [8.626, 7.745, 8.273], [7.888, 2.973, 1.528], [5.286, 3.266, 6.296], [7.826, 7.228, 1.428], [0.392, 2.225, 10.043], [1.172, 7.554, 2.187], [7.158, 10.419, 4.726], [1.506, 10.103, 5.515]], "Ta": [[10.03, 2.223, 4.371], [9.619, 7.911, 4.866], [9.605, 0.084, 7.559], [8.631, 5.016, 4.193], [9.763, 10.721, 2.242], [5.634, 10.602, 7.674], [4.887, 1.779, 3.13]]}}, "run_times": ["a learned potential's quench at 7 K/ps in LAMMPS, 4 melts to a run, 4 runs (400 to 402 atoms): 3,034 to 3,207 s each on 4 vCPUs (AMD EPYC).", "a learned potential's quench of 6 small cells in LAMMPS (79 atoms): 214 s on 4 vCPUs (AMD EPYC).", "r²SCAN relaxation, 6 runs (76 to 84 atoms): 31 to 69 s each on 16 vCPUs (AMD EPYC, Intel Xeon).", "r²SCAN single point, 6 runs (76 to 84 atoms): 6 to 16 s each on 16 vCPUs (AMD EPYC, Intel Xeon).", "HSE06 single point, 6 runs (76 to 84 atoms): 13 to 59 s each on 16 vCPUs (AMD EPYC, Intel Xeon)."]}